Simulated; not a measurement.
{"formula": "La2ZnS4", "space_group": "Pnma", "property": "effective masses", "method": {"name": "r²SCAN+rVV10 without spin–orbit coupling or phonons, as the bare bands' conductivity masses, averaged over each edge's carriers at 300 K", "program": "The DFT code and BoltzTraP2 26.3.1", "known_error": "In our tests against HSE06 with spin–orbit coupling, r²SCAN's mean masses were 8% off for the electrons of 12 semiconductors and 13% off for the holes of nine, which were mostly too light."}, "notes": ["A carrier's mass is the harmonic mean over directions.", "The distance to the next band is the least at one k-point, among the states within 0.1 eV of the edge.", "Coordinates of k are in the reciprocal axes of the conventional cell.", "The remaining notes are on the crystal's structure and ground state.", "The gap in r²SCAN+rVV10 is typically 20 to 30% too narrow, by our tests."], "caution": "Some of these results are doubtful; see the notes after them.", "values": {"electron_mass_mₑ": 1.2, "electron_masses_by_direction_mₑ": {"along b": 0.82, "along c": 0.84, "along a": 6.4}, "electron_density_of_states_mass_mₑ": 2.7, "effective_density_of_conduction_states_at_300_K_per_cm3": 1.1e+20, "conduction_bottom_at": "near k = (0, 0, 0.46)", "distance_to_the_next_conduction_band_eV": 0.0, "hole_mass_mₑ": 2.0, "hole_masses_by_direction_mₑ": {"along c": 1.2, "along a": 2.5, "along b": 3.4}, "hole_density_of_states_mass_mₑ": 2.6, "effective_density_of_valence_states_at_300_K_per_cm3": 1.1e+20, "valence_top_at": "Γ", "distance_to_the_next_valence_band_eV": 0.0}, "structure": {"cell": {"a": 14.112, "b": 8.438, "c": 6.4}, "sites": [["La", "4a", 0, 0, 0], ["La", "4c", 0.229, 0.25, 0.4829], ["Zn", "4c", 0.4051, 0.25, 0.9066], ["S", "4c", 0.0616, 0.25, 0.7329], ["S", "4c", 0.4101, 0.25, 0.2645], ["S", "8d", 0.1693, 0.5291, 0.2515]], "relaxed_in": "r²SCAN+rVV10", "starting_structure": "a guess, made by putting other elements into another crystal's structure, and relaxing or resizing it with learned potentials"}, "ground_state": {"method": "r²SCAN+rVV10", "program": "dft", "energy_above_hull_meV_per_atom": 95, "magnetic_order": "none"}, "notes_on_the_results": {"notes": ["HSE06 puts the conduction bottom at Γ, so the electrons' masses may differ from these."]}, "run_times": {"this_property": ["r²SCAN+rVV10 single point with band energies, 6 runs (28 atoms, 18 k-points): from 20 s (bands at 24 k-points) to 2.2 min (bands at 320 k-points) on 16 vCPUs (AMD EPYC), summing to 7.5 min.", "r²SCAN+rVV10 single point with band energies (28 atoms, 18 k-points, bands at 1 k-point): 19 s on 4 vCPUs (AMD EPYC).", "BoltzTraP2, band interpolation and Boltzmann transport (28 atoms, 17 bands, 587 irreducible k-points): 23 s on 4 vCPUs (AMD EPYC).", "Together these used 2.1 vCPU-hours."]}}